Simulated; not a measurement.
{"property": "ideal tensile strength", "host": "BP", "host_structure": "zinc-blende", "load": "tension along [1 1 0]", "series": ["Ideal strengths of zinc-blende BP", "The ideal strength of zinc-blende crystals in tension along [1 1 0]"], "definition": "The crystal is stretched along [1 1 0], which is z, with its atoms and the other five stresses relaxed. The x axis is along [0 0 1]. The ideal strength is the first peak of the true stress against the engineering strain, along a path that keeps the cell's periodicity and the symmetry that the load leaves. It is an upper bound for a crystal with no defects, and real ones usually fail far below it.", "method": "r²SCAN, PBEsol and RPBE each relaxed the crystal and followed its own path, in VASP 6.6.1 (a patched build), in a cell of 2 atoms with 10,648 k-points and Gaussian smearing of 0.1 eV. All values are from plane waves to 600 eV and the PAW datasets B_GW and P_h. Stresses were corrected for the basis's Pulay stress. An optimiser of ours relaxed whatever the load's symmetry leaves free, until what was left should change the stress by about 1% or 0.02 GPa, though a point, even the peak, can be some 6% high where the crystal is about to give way. The highest point was then nudged, within that symmetry, and relaxed again more tightly. A fall of under 2% or 0.03 GPa isn't counted as a peak. The peak is the highest calculated point, so its strain can be off by half a step, and its stress can be about 2% low. HSE06 is a single point at r²SCAN's peak, on 216 k-points. Its stress is the slope of its energy along that path, with r²SCAN's change to the finer mesh added, so it only estimates its own peak. The runs had no spin, and at the highest stress a start from parallel moments found no lower state. r²SCAN's path was tested near its highest stress, and further back if it was unstable there. The test took the phonons by finite displacements (Phonopy), at the 16 wavevectors of a supercell of 32 atoms with 108 k-points, and long waves in every direction from the elastic constants under that stress. It misses instabilities at other wavevectors, and any that has healed by that strain. Wavevectors are in the conventional cell's reciprocal vectors. A long wave's stiffness isn't given where a phonon at Γ is imaginary. Gaps are those on the k-mesh. There is no spin–orbit coupling, zero-point motion or temperature.", "known_errors": "On the cases calculated so far, the main method missed its check against published measurements, most of them taken from abstracts or at second hand: the limit in tension should be at least the strength of the best whiskers, nanowires and sheets, and was 2.4 times that at the median of 31 axes. But it was over 10% below in 5, mostly fcc metals along [1 1 0], whose measurements are themselves doubtful. Over all, the order was right in 84% of the pairs whose measurements differ by over 30%. In a sample of cases, a finer k-mesh with less smearing moved most peaks by under 1%, but several metals' by up to 7%. Where a curve pauses, the mesh can also decide whether that pause counts as the first peak, and so change the value severalfold. Single points in a second code, our DFT code, on the same structures gave most peak stresses within 2%, and all over 1 GPa within 6%. Where PBEsol's peak was estimated in the same way as HSE06's, as a test, it missed that functional's own by 1% at the median, but by over 10% in a few cases.", "peak_stress_GPa": {"r2SCAN": 44.1, "PBEsol": 43.4, "RPBE": 40.5, "HSE06": 48.9}, "agreement": "The methods span 8.4 GPa, or 19% of their mean size.", "strain_at_the_peak_percent": {"r2SCAN": 27.5, "PBEsol": 30.0, "RPBE": 27.5}, "how_the_path_ends": {"r2SCAN, PBEsol and RPBE": "The stress passes through a smooth peak."}, "earlier_instability": "In r²SCAN the path becomes unstable at about 21.5% strain and 42.9 GPa, which is 97% of its highest stress, by a soft phonon at Γ. Beyond that the crystal would leave this path. It may fail there, or turn into a less symmetric form that carries more, which wasn't followed.", "peak_stress_over_modulus_under_this_load_r2SCAN": 0.11, "unstrained_crystal": {"space_group": "F-43m (216)", "conventional_cell_to_which_the_indices_refer": {"r2SCAN": {"a_ang": 4.535}, "PBEsol": {"a_ang": 4.521}, "RPBE": {"a_ang": 4.572}}, "modulus_under_this_load_from_the_elastic_constants_r2SCAN_GPa": 401, "the_same_from_a_parabola_through_the_path's_first_three_points_r2SCAN_GPa": 399, "structure_r2SCAN": {"cell_ang": [[2.267, -1.603, 1.603], [2.267, 1.603, 1.603], [0.0, 0.0, 3.206]], "atoms_ang": ["B 0.000 0.000 0.000", "P 1.134 0.000 1.603"]}}, "path_r2SCAN": {"columns": ["strain_percent", "stress_GPa", "energy_meV_per_atom", "volume_change_percent", "strain_along_x_percent", "strain_along_y_percent", "the_B–P_bond_that_stretches_most_ang", "gap_eV"], "rows": ["0.0 | 0.0 | 0.0 | 0.0 | 0.0 | 0.0 | 1.964 | 1.41", "1.0 | 3.88 | 1.5 | 0.8 | -0.2 | 0.0 | 1.973 | 1.3", "2.5 | 9.3 | 8.7 | 2.0 | -0.5 | 0.0 | 1.988 | 1.12", "5.0 | 17.3 | 32.9 | 3.9 | -1.0 | 0.0 | 2.015 | 0.75", "7.5 | 24.0 | 70.2 | 5.8 | -1.5 | -0.1 | 2.043 | 0.39", "10.0 | 29.6 | 118.2 | 7.6 | -2.1 | -0.1 | 2.071 | 0.08", "12.5 | 34.1 | 174.8 | 9.5 | -2.6 | -0.1 | 2.101 | 0.0", "15.0 | 37.6 | 238.2 | 11.2 | -3.2 | -0.1 | 2.131 | 0.0", "17.5 | 40.3 | 306.5 | 12.8 | -3.9 | -0.2 | 2.16 | 0.0", "20.0 | 42.2 | 378.4 | 14.2 | -4.7 | -0.1 | 2.19 | 0.0", "22.5 | 43.4 | 452.3 | 15.6 | -5.4 | -0.2 | 2.22 | 0.0", "25.0 | 43.9 | 527.0 | 16.8 | -6.4 | -0.2 | 2.25 | 0.0", "27.5 | 44.1 | 601.5 | 18.0 | -7.2 | -0.3 | 2.28 | 0.0", "30.0 | 43.9 | 675.1 | 18.9 | -8.3 | -0.3 | 2.309 | 0.0", "32.5 | 43.2 | 747.3 | 19.8 | -9.2 | -0.4 | 2.339 | 0.0"]}, "tests_of_stability_r2SCAN": {"columns": ["strain_percent", "lowest_phonon", "stiffness_of_the_softest_long_wave_GPa"], "rows": ["15.0 | 7.33 THz at q = (0, 0.5, -0.5) | 64.1", "20.0 | 6.66 THz at q = (0, 0.5, -0.5) | 32.9", "22.5 | 6.17i THz at Γ | –"]}, "path_PBEsol_strain_percent_and_stress_GPa": "0.0 0.0; 1.0 3.72; 2.5 8.92; 5.0 16.6; 7.5 23.2; 10.0 28.6; 12.5 33.0; 15.0 36.4; 17.5 39.0; 20.0 40.9; 22.5 42.0; 25.0 42.7; 27.5 43.2; 30.0 43.4; 32.5 42.8; 35.0 41.9", "path_RPBE_strain_percent_and_stress_GPa": "0.0 0.0; 1.0 3.55; 2.5 8.51; 5.0 15.8; 7.5 22.0; 10.0 27.2; 12.5 31.4; 15.0 34.6; 17.5 37.1; 20.0 38.9; 22.5 39.9; 25.0 40.4; 27.5 40.5; 30.0 40.2; 32.5 39.4", "at_the_highest_stress_r2SCAN": {"space_group": "Imm2 (44)", "stresses_xx_yy_zz_yz_xz_xy_GPa_tension_positive": [0.04, -0.01, 44.1, 0.0, 0.0, 0.0], "bonds_in_the_cell_with_their_lengths_unstrained_and_here_ang": ["2 B–P: 1.96 to 2.28", "2 B–P: 1.96 to 1.94"], "structure": {"cell_ang": [[2.103, -1.599, 2.044], [2.103, 1.599, 2.044], [0.0, 0.0, 4.088]], "atoms_ang": ["B 0.021 0.000 0.000", "P 1.031 0.000 2.044"]}}, "gaps_there_on_HSE06's_mesh_eV": {"HSE06": 0.0, "r2SCAN": 0.0}, "run_times": ["r²SCAN relaxation of the crystal, in VASP (2 atoms): 64 s on 16 vCPUs (AMD EPYC).", "r²SCAN relaxations along the path, in VASP (2 atoms): 682 s on 16 vCPUs (AMD EPYC).", "r²SCAN single point at the peak, and a trial of moments, in VASP (2 atoms): 257 s on 16 vCPUs (AMD EPYC).", "HSE06 single point at the peak, in VASP (2 atoms): 72 s on 32 vCPUs (AMD EPYC).", "r²SCAN single point at the peak, in VASP (2 atoms): 8 s on 16 vCPUs (AMD EPYC).", "r²SCAN phonons and stiffness of the unstrained crystal, in VASP (32 atoms): 982 s on 32 vCPUs (Intel Xeon).", "r²SCAN phonons and stiffness of the strained crystal, in VASP, 3 runs (32 atoms): 799 to 1,789 s each on 32 vCPUs (AMD EPYC).", "PBEsol relaxation of the crystal, in VASP (2 atoms): 12 s on 16 vCPUs (AMD EPYC).", "PBEsol relaxations along the path, in VASP (2 atoms): 253 s on 16 vCPUs (AMD EPYC).", "RPBE relaxation of the crystal, in VASP (2 atoms): 17 s on 16 vCPUs (AMD EPYC).", "RPBE relaxations along the path, in VASP (2 atoms): 326 s on 16 vCPUs (AMD EPYC)."]}